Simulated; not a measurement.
{"subject": "Segregation of W to the (11-23)[1-100] symmetric tilt boundary of Ru (hcp)", "series": ["Guests at the (11-23)[1-100] symmetric tilt boundary of Ru (hcp), in which the guest changes", "W at the grain boundaries of Ru (hcp), in which the boundary changes", "W at the (11-23)[1-100] symmetric tilt boundary of hcp metals, in which the host changes"], "method": "Plane-wave PAW r²SCAN, at a cutoff of 450 eV, with no spin–orbit coupling, zero-point energy or entropy. The periodic cell has 156 sites and one guest for every 0.83 nm² of the boundary, 9.2 Å from its images. Its size is fixed, and its second boundary, whose atoms are held, is 13.0 Å away. The learned potential PET-MAD proposed forms at the boundary from 23 starts. r²SCAN relaxed 6 of those forms, mostly the likeliest to be lowest. The perfect crystal, in a cell of 96 sites, was searched likewise. The starts had the guest both on sites and in holes, and an atom that it replaces goes to the perfect crystal. A guest beside a vacancy wasn't tried, and a large one may lie lower there. Relaxations ran to 0.015 eV/Å, looser than the program's default, on 4 k-points with a Gaussian smearing of 0.25 eV. Each energy is a single point on 25 k-points, at a smearing of 0.15 eV, with a search for lower electronic states, extrapolated to no smearing. In those the program solves a few k-points and interpolates to the rest, which isn't its default, and the search's trials take a coarser mesh. The other cells' meshes are about as dense. The other methods are such single points on r²SCAN's lowest structures, scaled to their own volume of Ru: PBEsol (360 eV, lengths × 0.9954) and RPBE (360 eV, lengths × 1.0116). Neighbours are an element's atoms up to 1.25 times as far as its nearest. A segregation energy is a form's energy less that of the guest's lowest form in the perfect crystal, so a negative one means that the boundary binds it. Whether the guest would dissolve or precipitate isn't tested.", "known_errors": "In our tests on 14 cases in metals, twice the area moved the lowest segregation energy by 0.04 eV on average (6% of the mean size, and at most 0.20 eV), and the change in the work of separation by 0.05 eV on average (5% of the mean size, and at most 0.39 eV). Harder searches on other potentials found a form over 0.05 eV lower, in the bulk or at the boundary, in none of 40 random cases, and on the faces in 1 of 40.", "lab_check": "This sort missed its lab check, of segregation energies in metals. Differences between guests' enthalpies in one metal were off by 0.43 eV, or 139% of their measured size. The median of three of our higher-energy boundaries stood for a polycrystal. Ours is the lowest site's energy at 0 K, while a measurement is made hot, and averages over many sites.", "clean_boundary": {"method": "r²SCAN", "crystal": "hcp", "disorientation_deg": 87.18, "energy_J_m2": 1.886, "excess_volume_A": 0.29, "work_of_separation_J_m2": 5.13, "roomiest_hole_radius_A": 2.09, "roomiest_hole_radius_in_the_bulk_A": 1.89, "repeat_in_coincidence_cells": 1, "found_by": "A search of 1,621 trials on interatomic potentials, ranked by the learned PET-MAD, varied the grains' slide, the boundary's number of atoms and its repeat, at the crystal's composition. r²SCAN relaxed the lowest candidates, and this is the lowest of those that ended soundly, or the simplest that ties with it."}, "in_the_perfect_crystal": [{"form": "in place of Ru", "r²SCAN": {"site_without_the_guest": {"neighbours": "12 Ru at a mean 2.67 Å", "Voronoi_volume_A3": 13.5}, "guest_to_neighbours_A": {"Ru": [2.65, 2.65, 2.65, 2.65, 2.65, 2.65, 2.72, 2.72, 2.72, 2.72, 2.72, 2.72]}, "guest_Voronoi_volume_A3": 13.7, "largest_move_of_the_host_A": 0.02, "guest_Bader_charge_e": 0.91}}], "at_the_boundary": [{"form": "in place of Ru, on the plane (the roomiest site)", "such_places_per_nm2": 3.63, "r²SCAN": {"site_without_the_guest": {"neighbours": "12 Ru at a mean 2.77 Å", "Voronoi_volume_A3": 15.4}, "guest_to_neighbours_A": {"Ru": [2.65, 2.65, 2.7, 2.7, 2.76, 2.76, 2.81, 2.81, 2.84, 2.85, 2.92, 2.93]}, "guest_Voronoi_volume_A3": 15.5, "largest_move_of_the_host_A": 0.04, "guest_Bader_charge_e": 0.87, "segregation_energy_eV": -0.3}}, {"form": "in place of Ru, 0.6 Å from the plane", "such_places_per_nm2": 7.26, "r²SCAN": {"site_without_the_guest": {"neighbours": "10 Ru at a mean 2.67 Å", "Voronoi_volume_A3": 14.6}, "guest_to_neighbours_A": {"Ru": [2.52, 2.53, 2.54, 2.63, 2.71, 2.72, 2.74, 2.74, 2.81, 2.94]}, "guest_Voronoi_volume_A3": 14.8, "largest_move_of_the_host_A": 0.07, "guest_Bader_charge_e": 0.88, "segregation_energy_eV": -0.24}}, {"form": "in place of Ru, 1.7 Å from the plane", "such_places_per_nm2": 7.26, "r²SCAN": {"site_without_the_guest": {"neighbours": "11 Ru at a mean 2.66 Å", "Voronoi_volume_A3": 13.8}, "guest_to_neighbours_A": {"Ru": [2.5, 2.62, 2.63, 2.64, 2.65, 2.65, 2.67, 2.68, 2.69, 2.74, 2.94]}, "guest_Voronoi_volume_A3": 14.1, "largest_move_of_the_host_A": 0.05, "guest_Bader_charge_e": 0.91, "segregation_energy_eV": -0.2}}, {"form": "in place of Ru, 1.2 Å from the plane", "such_places_per_nm2": 7.26, "r²SCAN": {"site_without_the_guest": {"neighbours": "10 Ru at a mean 2.65 Å", "Voronoi_volume_A3": 14.2}, "guest_to_neighbours_A": {"Ru": [2.44, 2.58, 2.58, 2.62, 2.66, 2.67, 2.69, 2.71, 2.75, 2.93]}, "guest_Voronoi_volume_A3": 14.4, "largest_move_of_the_host_A": 0.07, "guest_Bader_charge_e": 0.88, "segregation_energy_eV": -0.16}}, {"form": "in place of Ru, 2.6 Å from the plane", "such_places_per_nm2": 7.26, "r²SCAN": {"site_without_the_guest": {"neighbours": "12 Ru at a mean 2.68 Å", "Voronoi_volume_A3": 13.6}, "guest_to_neighbours_A": {"Ru": [2.58, 2.65, 2.66, 2.66, 2.67, 2.69, 2.69, 2.73, 2.74, 2.75, 2.76, 2.8]}, "guest_Voronoi_volume_A3": 13.9, "largest_move_of_the_host_A": 0.06, "guest_Bader_charge_e": 0.89, "segregation_energy_eV": -0.05}}, {"form": "in place of Ru, 3.6 Å from the plane (the tightest site)", "such_places_per_nm2": 7.26, "r²SCAN": {"site_without_the_guest": {"neighbours": "12 Ru at a mean 2.67 Å", "Voronoi_volume_A3": 13.4}, "guest_to_neighbours_A": {"Ru": [2.62, 2.63, 2.64, 2.65, 2.67, 2.67, 2.68, 2.69, 2.7, 2.71, 2.74, 2.75]}, "guest_Voronoi_volume_A3": 13.6, "largest_move_of_the_host_A": 0.05, "guest_Bader_charge_e": 0.91, "segregation_energy_eV": -0.03}}], "lowest_form": {"segregation_energy_eV": {"r²SCAN": -0.3, "PBEsol": -0.37, "RPBE": -0.27}, "agreement": "The methods agree on the sign. In r²SCAN, PBEsol and RPBE the boundary binds the guest. They span 0.10 eV, or 27% of the largest."}, "cohesion": {"method": "The cell is parted at the weakest cut that was found for the clean boundary (others may be as weak) by 13 Å of vacuum, with a dipole correction, and relaxed. The change in the work of separation is the guest's energy on the faces less that in its lowest form at the boundary (Rice and Wang's measure), so a positive one strengthens it and a negative one embrittles it. This is ideal brittle parting, with no plasticity, and it matters only as far as the guest gathers there. r²SCAN relaxed 4 of the potential's forms on the faces.", "lab_check": "This sort passed its lab check, of the sign of a guest's effect on cohesion in metals. Most of those measurements are loose, and the size of the change is unchecked.", "doubts": ["Some of these results are doubtful; see the notes after them."], "with_the_guest_in_its_lowest_form_on_or_just_under_either_face": {"form": "in place of Ru, 2.7 Å beneath the outermost plane of a face", "r²SCAN": {"site_without_the_guest": {"neighbours": "12 Ru at a mean 2.67 Å", "Voronoi_volume_A3": 13.4}, "guest_to_neighbours_A": {"Ru": [2.5, 2.66, 2.66, 2.67, 2.67, 2.68, 2.69, 2.7, 2.71, 2.74, 2.75, 2.76]}, "guest_Voronoi_volume_A3": 13.6, "largest_move_of_the_host_A": 0.04, "guest_Bader_charge_e": 0.97, "change_in_work_function_eV": -0.01, "segregation_energy_eV": -0.3}, "change_in_work_of_separation_eV_per_guest": {"r²SCAN": 0.0, "PBEsol": 0.05, "RPBE": -0.02}, "at_this_coverage": {"r²SCAN": {"J_m2": 0.0, "percent_of_the_clean_work": 0.0}}, "agreement": "In r²SCAN, PBEsol and RPBE the value is within 0.05 eV of zero."}, "with_the_guest_left_where_that_cut_finds_it": {"form": "in place of Ru, in the outermost plane of a face", "r²SCAN": {"site_without_the_guest": {"neighbours": "6 Ru at a mean 2.59 Å"}, "guest_to_neighbours_A": {"Ru": [2.44, 2.5, 2.52, 2.57, 2.64, 2.71]}, "largest_move_of_the_host_A": 0.09, "guest_Bader_charge_e": 0.61, "change_in_work_function_eV": -0.03, "segregation_energy_eV": 0.28}, "change_in_work_of_separation_eV_per_guest": {"r²SCAN": 0.59, "PBEsol": 0.56, "RPBE": 0.61}, "at_this_coverage": {"r²SCAN": {"J_m2": 0.11, "percent_of_the_clean_work": 2.2}}, "agreement": "The methods agree on the sign. In r²SCAN, PBEsol and RPBE it raises the work of this parting, which isn't the easiest. They span 0.05 eV, or 8% of the largest."}, "notes_on_the_results": {"doubts": ["In r²SCAN, on the faces, the cell without the guest is magnetic, which may be an artefact."]}}, "structure": {"about": "The lowest form at the boundary, relaxed in r²SCAN, in Å, from the guest outwards. The boundary is normal to z.", "cell": [[7.025, -5.884, 0.0], [7.025, 5.884, 0.0], [0.0, 0.0, 26.038]], "atoms": "W 0.00 0.00 0.00; Ru -1.37 1.53 1.68; Ru 1.37 1.53 -1.68; Ru 2.22 -0.95 -1.20; Ru -2.22 -0.95 1.20; Ru -0.18 -1.83 -2.06; Ru 0.18 -1.83 2.06; Ru -0.98 0.64 -2.55; Ru 0.98 0.64 2.55; Ru 1.13 2.54 0.60; Ru -1.13 2.55 -0.59; Ru -2.48 -0.96 -1.21; Ru 2.48 -0.97 1.22; Ru 1.21 -3.35 -0.58; Ru -1.21 -3.36 0.58; Ru -1.37 -0.32 3.60; Ru 1.37 -0.32 -3.60; Ru 3.31 1.53 1.69; Ru -3.31 1.53 -1.68; Ru -0.19 3.11 -3.08; Ru 0.19 3.11 3.08; Ru -3.54 2.52 0.59; Ru 3.55 2.53 -0.59; Ru -3.70 0.65 2.56; Ru 3.71 0.65 -2.56; Ru 2.16 -2.78 -3.08; Ru -2.16 -2.78 3.08; Ru -4.69 0.05 0.00; Ru 4.69 0.05 0.00; Ru -0.96 -4.36 -1.69; Ru 0.96 -4.36 1.69; Ru -0.97 -1.23 -4.55; Ru 0.97 -1.23 4.56; Ru -2.52 -2.77 -3.08; Ru 2.52 -2.78 3.09; Ru -3.31 -0.31 -3.60; Ru 3.31 -0.31 3.61; Ru -2.17 4.07 2.04; Ru 0.11 4.93 1.21; Ru -0.11 4.94 -1.21; Ru -2.16 2.17 4.09; Ru 2.16 2.17 -4.09; Ru -0.18 1.24 -5.04; Ru 0.19 1.24 5.04; Ru -2.52 2.18 -4.08; Ru 2.52 2.17 4.08; Ru 4.51 -1.81 -2.05; Ru -4.51 -1.81 2.05; Ru -0.17 -3.71 -4.08; Ru 0.17 -3.72 4.08; Ru -4.86 -1.81 -2.04; Ru -3.72 -1.24 4.54; Ru 3.72 -1.23 -4.54; Ru 1.38 -2.18 -5.53; Ru -1.38 -2.18 5.53; Ru -5.66 0.65 -2.56; Ru 5.66 0.65 2.56; Ru -2.16 0.30 6.02; Ru 2.17 0.30 -6.02; Ru -2.52 0.30 -6.02; Ru 2.52 0.30 6.03; Ru 1.37 4.65 -4.54; Ru -1.37 4.65 4.54; Ru -0.96 3.71 -5.53; Ru 0.96 3.71 5.53; Ru -3.30 -2.18 -5.53; Ru 3.30 -2.18 5.53; Ru -4.49 1.23 5.04; Ru 4.50 1.23 -5.04; Ru -0.17 -0.62 -7.00; Ru 0.18 -0.63 7.00; Ru -6.05 -0.32 3.60; Ru 6.06 -0.32 -3.60; Ru -4.87 1.24 -5.04; Ru 4.87 1.24 5.04; Ru -1.37 2.78 6.51; Ru 1.37 2.78 -6.51; Ru -0.97 -3.10 -6.51; Ru 0.97 -3.10 6.52; Ru -0.96 1.85 -7.49; Ru 0.96 1.85 7.49; Ru -3.31 2.78 -6.51; Ru 3.31 2.78 6.51; Ru -0.18 -5.58 -6.02; Ru 0.18 -5.58 6.02; Ru -4.50 -0.62 7.00; Ru 4.51 -0.62 -7.00; Ru -2.16 -1.56 7.99; Ru 2.16 -1.56 -7.99; Ru -2.52 -1.56 -7.99; Ru 2.53 -1.56 7.99; Ru -4.86 -0.62 -7.00; Ru 4.86 -0.63 7.00; Ru -3.72 1.85 7.49; Ru 3.73 1.85 -7.49; Ru 1.38 -4.03 -7.49; Ru -1.38 -4.03 7.49; Ru 1.38 0.91 -8.48; Ru -1.38 0.91 8.48; Ru -0.18 4.32 -7.99; Ru 0.19 4.32 7.99; Ru -3.30 0.91 -8.48; Ru 3.31 0.91 8.48; Ru -0.17 -2.50 -8.94; Ru 0.17 -2.50 8.94; Ru -0.96 0.00 -9.42; Ru 0.97 0.00 9.43; Ru -2.17 3.39 8.94; Ru 2.18 3.39 -8.94; Ru -0.96 -4.98 -8.48; Ru 0.97 -4.98 8.48; Ru -2.51 3.39 -8.94; Ru 2.51 3.39 8.94; Ru -3.71 0.00 9.42; Ru 3.72 0.00 -9.42; Ru -0.17 2.45 -9.94; Ru 0.18 2.45 9.94; Ru -1.37 -0.98 10.46; Ru 1.38 -0.98 -10.46; Ru -2.16 -3.43 9.94; Ru 2.17 -3.43 -9.94; Ru -2.52 -3.43 -9.94; Ru 2.52 -3.43 9.94; Ru -5.65 0.00 -9.42; Ru 5.65 0.00 9.42; Ru -3.31 -0.98 -10.46; Ru 3.31 -0.98 10.46; Ru 2.18 1.49 -10.99; Ru -2.17 1.49 10.99; Ru -2.51 1.49 -10.99; Ru 2.51 1.49 10.99; Ru -0.94 -1.85 -11.33; Ru 0.95 -1.85 11.33; Ru -0.96 4.91 -10.46; Ru 0.97 4.91 10.46; Ru -0.11 0.63 -11.81; Ru 0.11 0.63 11.81; Ru -0.16 -4.39 -10.99; Ru 0.17 -4.39 10.99; Ru -3.73 -1.85 11.33; Ru 3.74 -1.85 -11.33; Ru -1.39 4.03 11.33; Ru 1.40 4.03 -11.33; Ru -4.57 0.63 11.81; Ru 4.58 0.63 -11.81; Ru -4.79 0.63 -11.81; Ru 4.80 0.63 11.81; Ru -1.21 -2.86 12.44; Ru 1.21 -2.86 -12.44; Ru -1.13 3.02 -12.44; Ru 1.14 3.02 12.44; Ru -3.47 -2.86 -12.44; Ru 3.48 -2.86 12.44; Ru -2.34 -0.38 -13.02; Ru 2.35 -0.38 -13.02; Ru 0.00 5.50 -13.02"}, "run_times": ["relaxations with the learned potential PET-MAD, which propose the guest's sites, 3 runs (96 to 156 atoms): 101 to 334 s each on 16 vCPUs (AMD EPYC, Intel Xeon).", "r²SCAN relaxation, 12 runs (96 to 156 atoms): 79 to 957 s each on 8 vCPUs (AMD EPYC, Intel Xeon).", "r²SCAN single point, with a search for lower electronic states, in the DFT code, 2 runs (96 atoms): 659 to 1,016 s each on 8 vCPUs (AMD EPYC).", "PBEsol stresses of the perfect crystal, for its lattice, in the DFT code (2 atoms): 13 s on 16 vCPUs (AMD EPYC).", "PBEsol single point, with a search for lower electronic states, in the DFT code, 2 runs (96 atoms): 295 to 507 s each on 8 vCPUs (AMD EPYC).", "RPBE stresses of the perfect crystal, for its lattice, in the DFT code (2 atoms): 13 s on 16 vCPUs (AMD EPYC).", "RPBE single point, with a search for lower electronic states, in the DFT code, 2 runs (96 atoms): 255 to 516 s each on 8 vCPUs (AMD EPYC).", "r²SCAN single point, with a search for lower electronic states, in the DFT code, 7 runs (156 atoms): 1,320 to 1,885 s each on 16 vCPUs (AMD EPYC, Intel Xeon).", "PBEsol single point, with a search for lower electronic states, in the DFT code, 5 runs (156 atoms): 25 to 37 s each on one H200.", "RPBE single point, with a search for lower electronic states, in the DFT code, 5 runs (156 atoms): 25 to 47 s each on one H200.", "r²SCAN relaxation, 6 runs (156 atoms): 37 to 62 s each on one H200.", "r²SCAN single point, with a search for lower electronic states, in the DFT code, 4 runs (156 atoms): 223 to 375 s each on one H200."]}